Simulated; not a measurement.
{"series": "Wet etching by H₂O₂ with HF, as an oxidant, with 3 further water molecules: Si–H, with OH or GeH₃ on the centre", "what_changes": "the number of GeH₃ groups on the centre", "about": "These values are gathered from the members' own records, and the series may have further members that aren't given here. A pair of members is compared in the methods that have both. The methods disagree on it if two put it in opposite orders, each by more than any stated margin, and it's otherwise too close to tell if one is within that margin. Signs are counted likewise. A percentage is null where the mean size is within the margin. Agreement between methods doesn't show that they're right.", "quantities": [{"quantity": "the free-energy barrier at 25 °C, in kJ/mol, as the largest rise from the separate reactants, their complex or an intermediate", "methods_and_checks": ["Each cluster is a free molecule, whose name gives the bond that breaks after a dash, or as atoms 1 and 2 of its SMILES, and one step's rate isn't a film's etch rate. The functionals' values are def2-TZVPD single points by PySCF 2.15.1, in SMD water unless another continuum is named, on B3LYP-D4's structures, which a learned potential proposed, and with B3LYP-D4's vibrations. Any CCSD(T) is Psi4 1.11's DLPNO, with MP2's correction to the basis limit and ωB97M-V's solvation. The separate reactants are the cluster alone, and the etchant with its waters, each at 1 mol/L but for water, which is pure. Every method's barrier is along the path whose top is the lowest found by ωB97M-V, though it may start from a minimum beside that path, and every method's highest free energy is on that same path, which needn't be the lowest by the other methods. These calculations missed their check against measurements. ωB97M-V's barriers are 13 kJ/mol (17%) off on average for molecules in water, and order 49 of 53 clearly different pairs rightly, but its differences are about as far off as the measured ones are large. Against films' etch rates it's 27 kJ/mol (30%) off for Si, Ge and their compounds, and 44 (54%) too low for metals' oxides. It orders only 24 of 35 clear pairs of films rightly, and wrongly makes nitride faster than silica in dilute HF, and Ge slower than Si in H₂O₂.", "In our oxidations by peroxides, ωB97M-V is on average 14 kJ/mol (about 12% of the barrier) above CCSD(T) at 100 highest saddles whose O–O is over 1.7 Å, by up to 49, but on average level with it at 292 shorter ones. So a barrier with a long O–O is probably too high, and its choice between two mechanisms with unlike O–O lengths is unreliable.", "The products' complex is the lowest oxidised form that was found, which may lie further steps beyond the last saddle.", "The etchant's parts start together, and the cost of bringing them together from a dilute bath is left out."], "members": [{"member": "Si(OH)₃–H", "note": "Oxidation in several steps. Its zero leaves out the coming together of HF and H₂O₂ from a dilute bath, whose free energy is +10 kJ/mol by ωB97M-V at 1 mol/L, from three waters round each. Its record lists a doubt.", "ωB97M-V": 119.6, "PBE0-D3(BJ)": 96.2, "r²SCAN-D4": 63.6, "LC-ωPBE-D3(BJ)": 133.8, "CCSD(T)": 117.6, "ωB97M-V in C-PCM": 118.8}, {"member": "Si(GeH₃)₃–H", "note": "Oxidation in one step. Its zero leaves out the coming together of HF and H₂O₂ from a dilute bath, whose free energy is +10 kJ/mol by ωB97M-V at 1 mol/L, from three waters round each.", "ωB97M-V": 145.1, "PBE0-D3(BJ)": 131.7, "r²SCAN-D4": 103.0, "LC-ωPBE-D3(BJ)": 164.6, "ωB97M-V in C-PCM": 149.1}], "agreement": {"margin": 4.0, "all methods": {"on_each_member's_sign": {"agree": 2, "disagree": 0}, "on_each_pair's_order": {"agree": 1, "disagree": 0}}, "PBE0-D3(BJ) against ωB97M-V": {"on_each_member's_sign": {"agree": 2, "disagree": 0}, "on_each_pair's_order": {"agree": 1, "disagree": 0}, "mean_difference": -18.4, "mean_absolute_difference_as_percent_of_the_mean_size": 13.9, "mean_absolute_difference_in_changes_between_members_as_percent_of_their_mean_size": 39.2}, "r²SCAN-D4 against ωB97M-V": {"on_each_member's_sign": {"agree": 2, "disagree": 0}, "on_each_pair's_order": {"agree": 1, "disagree": 0}, "mean_difference": -49.0, "mean_absolute_difference_as_percent_of_the_mean_size": 37.1, "mean_absolute_difference_in_changes_between_members_as_percent_of_their_mean_size": 54.5}, "LC-ωPBE-D3(BJ) against ωB97M-V": {"on_each_member's_sign": {"agree": 2, "disagree": 0}, "on_each_pair's_order": {"agree": 1, "disagree": 0}, "mean_difference": 16.9, "mean_absolute_difference_as_percent_of_the_mean_size": 12.7, "mean_absolute_difference_in_changes_between_members_as_percent_of_their_mean_size": 20.8}, "ωB97M-V in C-PCM against ωB97M-V": {"on_each_member's_sign": {"agree": 2, "disagree": 0}, "on_each_pair's_order": {"agree": 1, "disagree": 0}, "mean_difference": 1.6, "mean_absolute_difference_as_percent_of_the_mean_size": 1.8, "mean_absolute_difference_in_changes_between_members_as_percent_of_their_mean_size": 18.8}}}, {"quantity": "the path's highest free energy above the separate reactants at 25 °C, in kJ/mol", "methods_and_checks": ["Each cluster is a free molecule, whose name gives the bond that breaks after a dash, or as atoms 1 and 2 of its SMILES, and one step's rate isn't a film's etch rate. The functionals' values are def2-TZVPD single points by PySCF 2.15.1, in SMD water unless another continuum is named, on B3LYP-D4's structures, which a learned potential proposed, and with B3LYP-D4's vibrations. Any CCSD(T) is Psi4 1.11's DLPNO, with MP2's correction to the basis limit and ωB97M-V's solvation. The separate reactants are the cluster alone, and the etchant with its waters, each at 1 mol/L but for water, which is pure. Every method's barrier is along the path whose top is the lowest found by ωB97M-V, though it may start from a minimum beside that path, and every method's highest free energy is on that same path, which needn't be the lowest by the other methods. These calculations missed their check against measurements. ωB97M-V's barriers are 13 kJ/mol (17%) off on average for molecules in water, and order 49 of 53 clearly different pairs rightly, but its differences are about as far off as the measured ones are large. Against films' etch rates it's 27 kJ/mol (30%) off for Si, Ge and their compounds, and 44 (54%) too low for metals' oxides. It orders only 24 of 35 clear pairs of films rightly, and wrongly makes nitride faster than silica in dilute HF, and Ge slower than Si in H₂O₂.", "In our oxidations by peroxides, ωB97M-V is on average 14 kJ/mol (about 12% of the barrier) above CCSD(T) at 100 highest saddles whose O–O is over 1.7 Å, by up to 49, but on average level with it at 292 shorter ones. So a barrier with a long O–O is probably too high, and its choice between two mechanisms with unlike O–O lengths is unreliable.", "The products' complex is the lowest oxidised form that was found, which may lie further steps beyond the last saddle.", "The etchant's parts start together, and the cost of bringing them together from a dilute bath is left out."], "members": [{"member": "Si(OH)₃–H", "ωB97M-V": 119.6, "PBE0-D3(BJ)": 96.2, "r²SCAN-D4": 63.6, "LC-ωPBE-D3(BJ)": 133.8, "CCSD(T)": 117.6, "ωB97M-V in C-PCM": 118.8}, {"member": "Si(GeH₃)₃–H", "ωB97M-V": 145.1, "PBE0-D3(BJ)": 131.7, "r²SCAN-D4": 103.0, "LC-ωPBE-D3(BJ)": 164.6, "ωB97M-V in C-PCM": 149.1}], "agreement": {"margin": 4.0, "all methods": {"on_each_member's_sign": {"agree": 2, "disagree": 0}, "on_each_pair's_order": {"agree": 1, "disagree": 0}}, "PBE0-D3(BJ) against ωB97M-V": {"on_each_member's_sign": {"agree": 2, "disagree": 0}, "on_each_pair's_order": {"agree": 1, "disagree": 0}, "mean_difference": -18.4, "mean_absolute_difference_as_percent_of_the_mean_size": 13.9, "mean_absolute_difference_in_changes_between_members_as_percent_of_their_mean_size": 39.2}, "r²SCAN-D4 against ωB97M-V": {"on_each_member's_sign": {"agree": 2, "disagree": 0}, "on_each_pair's_order": {"agree": 1, "disagree": 0}, "mean_difference": -49.0, "mean_absolute_difference_as_percent_of_the_mean_size": 37.1, "mean_absolute_difference_in_changes_between_members_as_percent_of_their_mean_size": 54.5}, "LC-ωPBE-D3(BJ) against ωB97M-V": {"on_each_member's_sign": {"agree": 2, "disagree": 0}, "on_each_pair's_order": {"agree": 1, "disagree": 0}, "mean_difference": 16.9, "mean_absolute_difference_as_percent_of_the_mean_size": 12.7, "mean_absolute_difference_in_changes_between_members_as_percent_of_their_mean_size": 20.8}, "ωB97M-V in C-PCM against ωB97M-V": {"on_each_member's_sign": {"agree": 2, "disagree": 0}, "on_each_pair's_order": {"agree": 1, "disagree": 0}, "mean_difference": 1.6, "mean_absolute_difference_as_percent_of_the_mean_size": 1.8, "mean_absolute_difference_in_changes_between_members_as_percent_of_their_mean_size": 18.8}}}]}